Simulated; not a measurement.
{"formula": "LaAgZn", "space_group": "Imm2", "property": "plasma frequency and Fermi velocity", "method": {"name": "r²SCAN", "program": "The DFT code and BoltzTraP2 26.3.1", "known_error": "In our tests on 28 metals, its plasma frequencies missed the measured ones by 13% in the median and were mostly too high, most of all in the magnets Fe and FeSn, at 1.7 and 2.6 times the measured."}, "notes": ["BoltzTraP2 interpolated the bands from 1619 irreducible k-points. The sums over the Fermi surface are at 300 K, without spin–orbit coupling. The plasma frequency is Drude's, unscreened. All electrons are taken to have one mean free path λ, which isn't calculated. Correlations that make electrons heavier are left out."], "caution": "The crystal's structure or ground state is in some doubt; see the notes after the results.", "values": {"plasma_frequency_eV": 3.31, "rms_fermi_velocity_1e5_m_per_s": 4.12, "resistivity_times_mean_free_path_1e-16_ohm_m2": 21.3, "lowest_plasma_frequency_eV": 2.49, "highest_plasma_frequency_eV": 3.88, "resistivity_times_mean_free_path_along_best_axis_1e-16_ohm_m2": 18.1, "resistivity_times_mean_free_path_along_worst_axis_1e-16_ohm_m2": 27.3}, "structure": {"cell": {"a": 4.729, "b": 7.4, "c": 7.979}, "sites": [["La", "2a", 0, 0, 0], ["La", "2b", 0, 0.5, 0.0676], ["Ag", "4d", 0, 0.2099, 0.3701], ["Zn", "4d", 0, 0.3071, 0.7029]], "relaxed_in": "r²SCAN", "starting_structure": "a guess, made by putting other elements into another crystal's structure, and relaxing or resizing it with learned potentials"}, "ground_state": {"method": "r²SCAN", "program": "dft", "energy_above_hull_meV_per_atom": 0, "magnetic_order": "none"}, "notes_on_the_results": {"notes": ["The plasma frequency is 3.88 eV along a, 3.40 along c and 2.49 along b, with a root mean square of 3.31. On their own k-mesh, these sums have 0.57 states per eV and atom at the Fermi level.", "The resistivity times λ is 18.1 × 10⁻¹⁶ Ω m² along a, 20.5 along c and 27.3 along b, with a harmonic mean of 21.3.", "The remaining notes are on the crystal's structure and ground state.", "Learned potentials relaxed some other structures of this formula and put them higher, and DFT didn't calculate them, so one may still be lower."]}, "run_times": {"this_property": ["r²SCAN single point with band energies (6 atoms, 360 k-points, bands at 106 k-points): 28 s on 4 vCPUs (AMD EPYC).", "r²SCAN single point with band energies, 6 runs (6 atoms, 360 k-points): from 14 s (bands at 231 k-points) to 34 s (bands at 1,619 k-points) on 16 vCPUs (AMD EPYC), summing to 1.9 min.", "BoltzTraP2, band interpolation and Boltzmann transport, 4 runs (6 atoms, 5 bands): from 5 s (106 irreducible k-points) to 23 s (1,619 irreducible k-points) on 4 vCPUs (AMD EPYC), summing to 40 s.", "Together these used 35 vCPU-minutes."]}}